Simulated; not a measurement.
{"property": "nucleation of a metal on a surface: a small cluster, flat against heaped", "metal": "Ag", "atoms": 4, "substrate": "bare AlN(10-10)", "series": ["Ag clusters on bare AlN(10-10), by the number of atoms", "Clusters of 4 atoms on bare AlN(10-10), by the metal", "Clusters of 4 Ag atoms, by the substrate"], "slab": "The slab was cut from the bulk crystal, with 4 bilayers and a bare, relaxed back. The lowest 2 are held. Its cell has 96 atoms.", "method": "Plane-wave PAW DFT, with a dipole correction, a 2×2 k-mesh and 0.03 eV of Gaussian smearing, from which the energies are extrapolated to none. r²SCAN+rVV10 (cutoff 510 eV) chose the structures. PBEsol (510 eV) and rev-vdW-DF2 (510 eV) relaxed those again wherever they give a value, with no wider search. All are on r²SCAN+rVV10's lattice. HSE06+D3(BJ) (510 eV) gives single points on r²SCAN+rVV10's structures. In the DFT code each final energy had a search for lower electronic states with collinear spins, which doesn't try every magnetic order. There is no spin–orbit, zero-point or thermal term, and no vibrations were calculated. The free atom is in each method's lowest state, which needn't be the real atom's.", "search": "The learned potentials PET-MAD-S v1.6.0 and PET-OMat-S v1.0.0 (with D3) and a third one relaxed 450 random, grown and altered starts, and any that split or came within 4.3 Å of its periodic image was dropped. r²SCAN+rVV10 at 450 eV on a 1×1 k-mesh shifted off Γ began to relax 18 of their low structures, and went on with 8, of which 4 had the full settings. A potential also chose some of the relaxations' steps, but every structure here ends on DFT's own forces (at most 0.06 eV/Å, or 0.08 in the other relaxed methods).", "definitions": "A cluster is heaped if an atom sits on top of others, or stands over 1.2 Å above one and clearly further from the slab, so an upright one counts. Any other is called flat, and can be tilted, puckered or even three-dimensional. Either may be a saddle. One under which a bond of the slab has parted counts apart, as reacted. Reactions, alloying and defects weren't searched for. But for their difference, the energies are of the lower of flat and heaped, and a positive binding is a gain.", "known_errors": "This method missed our own marks against measurements. In r²SCAN+rVV10, dimers' binding on metals had a median error of 47% (0.09 eV; always guessing the measured median gives 34%), too strong in 6 of 14, with the right sign in 10 of 11 changes over 0.1 eV. Lone atoms' binding, nearly all on metals, had a median error of 26% (0.53 eV; always guessing the measured median gives 15%), too strong in 21 of 26, with the right sign in 48 of 62 changes over 0.1 eV. Whether the flat cluster of six is the lower gave the observed wetting in 50 of 59 pairs, and wrongly said 'wets' in 9 and 'does not wet' in 0, while guessing that metals alone are wetted gets 50. No nitride, silica or passivated face was among these. A search of twice the effort from another seed, on 25 random pairs of this sort, ended over 0.1 eV lower for 8 of 129 structures and as much higher for 1 (by at most 1.2 eV, or 11% of that one's binding against free atoms). It found 6 forms that the first hadn't, and missed 3. With a denser mesh (and a metal one layer thicker) or a wider sheet, the binding per atom of 12 clusters of four against free atoms moved by at most 0.09 eV (2%). Heaped less flat moved by at most 0.11 eV (10% of its mean size), but for one case whose new search missed the lowest heap, by 2.0 eV.", "energies_eV": {"heaped less flat, for the whole cluster (positive if flat is lower)": {"r²SCAN+rVV10": 0.55, "PBEsol": 0.53, "rev-vdW-DF2": 0.39, "HSE06+D3(BJ)": 0.6}, "binding per atom, against lone adatoms": {"r²SCAN+rVV10": 0.69, "PBEsol": 0.78, "rev-vdW-DF2": 0.69, "HSE06+D3(BJ)": 0.68}, "binding of the last atom, against a lone adatom": {"r²SCAN+rVV10": 1.0, "PBEsol": 1.14, "rev-vdW-DF2": 1.06}, "energy per atom over the bulk metal": {"r²SCAN+rVV10": 0.8, "PBEsol": 0.73, "rev-vdW-DF2": 0.63}, "binding per atom, against free atoms": {"r²SCAN+rVV10": 2.37, "PBEsol": 2.36, "rev-vdW-DF2": 2.13, "HSE06+D3(BJ)": 2.25}, "binding against two clusters, of 2 and 2 atoms": {"r²SCAN+rVV10": 0.4, "PBEsol": 0.37, "rev-vdW-DF2": 0.32, "HSE06+D3(BJ)": 0.31}}, "agreement_on_the_sign": {"heaped less flat, for the whole cluster (positive if flat is lower)": "all 4 methods agree", "binding per atom, against lone adatoms": "all 4 methods agree"}, "structures_in_r²SCAN+rVV10": {"surface_cell_ang": [[10.56, 0.0], [-4.69, 8.77]], "flat": {"shape": "planar", "raised_atoms": 0, "distances_between_neighbours_ang": [2.63, 2.71, 2.72, 2.84], "each_atom's_nearest_in_the_slab_ang": ["Al 2.62", "N 2.46, Al 2.58", "N 2.35, Al 2.69", "N 2.32, Al 2.65"], "heights_over_the_clean_slab's_highest_atom_but_H_ang": [2.47, 1.98, 1.81, 1.83], "largest_move_of_a_slab_atom_but_H_ang": 0.24, "bader_charge_e": -0.42, "atoms'_Hirshfeld_moments_muB": [0.0, 0.0, 0.0, 0.0], "moment_of_the_cell_muB": 0.0, "highest_filled_and_lowest_empty_level_on_the_mesh_from_the_vacuum_eV": [-4.45, -2.97], "binding_within_the_cluster_lifted_off_and_frozen_eV": 4.57, "binding_of_that_frozen_cluster_to_the_slab_eV": 4.9, "distance_to_its_periodic_image_ang": 5.4, "atoms_from_its_middle_ang": ["Ag -0.59 -0.15 0.45", "Ag 0.50 2.27 -0.04", "Ag 2.16 0.12 -0.21", "Ag -2.07 -2.24 -0.20"], "nearest_slab_atoms_ang": ["N -1.95 -3.70 -1.99", "N 3.47 -0.75 -1.96", "N 1.15 3.61 -2.00", "Al 1.99 2.00 -2.13", "Al -0.72 0.56 -2.07", "Al -3.41 -0.84 -1.99", "N -1.55 2.17 -2.02", "Al 1.83 -0.97 -2.86", "Al -0.88 -2.41 -2.83", "N 0.95 0.70 -2.94", "N -1.77 -0.74 -2.91", "Al -0.48 3.40 -2.83", "N 0.78 -2.23 -2.05"]}, "heaped": {"shape": "planar", "raised_atoms": 1, "distances_between_neighbours_ang": [2.57, 2.61, 2.69, 2.8], "each_atom's_nearest_in_the_slab_ang": ["Al 2.90", "N 2.14", "N 2.21", "N 4.57"], "heights_over_the_clean_slab's_highest_atom_but_H_ang": [2.96, 1.79, 1.81, 4.36], "largest_move_of_a_slab_atom_but_H_ang": 0.3, "bader_charge_e": -0.34, "atoms'_Hirshfeld_moments_muB": [0.0, 0.0, 0.0, 0.0], "moment_of_the_cell_muB": 0.0, "highest_filled_and_lowest_empty_level_on_the_mesh_from_the_vacuum_eV": [-4.88, -3.34], "binding_within_the_cluster_lifted_off_and_frozen_eV": 4.73, "binding_of_that_frozen_cluster_to_the_slab_eV": 4.2, "distance_to_its_periodic_image_ang": 5.2, "atoms_from_its_middle_ang": ["Ag 0.30 -0.55 0.23", "Ag -0.89 1.57 -0.94", "Ag 1.37 -2.63 -0.92", "Ag -0.78 1.62 1.63"], "nearest_slab_atoms_ang": ["N -0.44 0.68 -2.83", "N 1.94 -3.79 -2.71", "Al 0.43 -0.94 -2.64", "Al -1.89 3.40 -2.81", "Al 3.01 -2.48 -3.51", "Al 0.69 1.92 -3.57", "Al 0.26 -3.95 -3.51", "Al -2.11 0.42 -3.57", "N 2.08 -0.82 -3.56", "N -0.60 -2.25 -3.55", "N -0.22 3.58 -3.59"]}}, "states_in_HSE06+D3(BJ)": {"flat": {"moment_of_the_cell_muB": 0.0, "highest_filled_and_lowest_empty_level_on_the_mesh_from_the_vacuum_eV": [-4.47, -2.65]}, "heaped": {"moment_of_the_cell_muB": 0.0, "highest_filled_and_lowest_empty_level_on_the_mesh_from_the_vacuum_eV": [-4.95, -3.06]}, "clean slab": {"band_edges_from_the_vacuum_on_a_2x2_mesh_through_Gamma_eV": [-6.3, -2.43]}, "D3's_part_of_heaped_less_flat_which_can_jump_with_coordination_eV": 0.37}, "lone_adatom": {"binding_against_the_free_atom_eV": {"r²SCAN+rVV10": 1.68, "PBEsol": 1.58, "rev-vdW-DF2": 1.44, "HSE06+D3(BJ)": 1.57}, "in_r²SCAN+rVV10": {"each_atom's_nearest_in_the_slab_ang": ["N 2.23"], "heights_over_the_clean_slab's_highest_atom_but_H_ang": [1.8], "largest_move_of_a_slab_atom_but_H_ang": 0.21, "bader_charge_e": -0.13, "atoms'_Hirshfeld_moments_muB": [0.5], "moment_of_the_cell_muB": 1.0, "highest_filled_and_lowest_empty_level_on_the_mesh_from_the_vacuum_eV": [-4.57, -3.41]}}, "free_atom's_unpaired_electrons": {"r²SCAN+rVV10": 1.0, "PBEsol": 1.0, "rev-vdW-DF2": 1.0, "HSE06+D3(BJ)": 1.0}, "bulk_metal_cohesive_energy_eV": {"r²SCAN+rVV10": 3.17, "PBEsol": 3.09, "rev-vdW-DF2": 2.77}, "clean_slab_in_r²SCAN+rVV10": {"band_edges_from_the_vacuum_on_a_2x2_mesh_through_Gamma_eV": [-5.83, -2.68]}, "other_runs": "Those of the lone adatom, the clean slab and the other references are in this pair's record of two atoms, and each smaller cluster's in its own.", "run_times": ["relaxations with a learned potential, and not DFT, 5 runs (100 atoms): 1 to 23 s each on one shared H100.", "search for a cluster's structures on the learned potential PET-MAD-S v1.6.0 (100 atoms): 574 s on 8 vCPUs (AMD EPYC).", "search for a cluster's structures on the learned potential PET-OMat-S v1.0.0 (100 atoms): 462 s on 8 vCPUs (AMD EPYC).", "r²SCAN+rVV10 points of a first look at a cluster, in the DFT code, 8 runs (100 atoms): 52 to 195 s each on 8 vCPUs (AMD EPYC, Intel Xeon).", "r²SCAN+rVV10 points of a first look at a cluster (first steps chosen on PET-OMat-S v1.0.0, corrected to them), in the DFT code, 6 runs (100 atoms): 64 to 184 s each on 8 vCPUs (AMD EPYC, Intel Xeon).", "r²SCAN+rVV10 points of a first look at a cluster (first steps chosen on PET-MAD-S v1.6.0, corrected to them), in the DFT code, 4 runs (100 atoms): 72 to 172 s each on 8 vCPUs (AMD EPYC, Intel Xeon).", "r²SCAN+rVV10 points that relax a cluster (first steps chosen on PET-OMat-S v1.0.0, corrected to them), in the DFT code, 2 runs (100 atoms): 31 to 172 s each on 8 vCPUs (AMD EPYC).", "r²SCAN+rVV10 points that relax a cluster, in the DFT code, 2 runs (100 atoms): 23 to 24 s each on 8 vCPUs (AMD EPYC).", "r²SCAN+rVV10 points that relax a cluster (first steps chosen on PET-MAD-S v1.6.0, corrected to them), in the DFT code, 2 runs (100 atoms): 43 to 65 s each on 8 vCPUs (AMD EPYC, AMD EPYC 9755).", "r²SCAN+rVV10 points that relax a cluster, with the search for lower states, in the DFT code, 2 runs (100 atoms): 165 to 226 s each on 16 vCPUs (AMD EPYC, Intel Xeon).", "r²SCAN+rVV10 points that relax a cluster, with the search for lower states (first steps chosen on PET-OMat-S v1.0.0, corrected to them), in the DFT code (100 atoms): 183 s on 16 vCPUs (AMD EPYC).", "r²SCAN+rVV10 points that relax a cluster, with the search for lower states (first steps chosen on PET-MAD-S v1.6.0, corrected to them), in the DFT code (100 atoms): 511 s on 16 vCPUs (Intel Xeon).", "PBEsol points that relax a cluster, with the search for lower states, in the DFT code (100 atoms): 161 s on 16 vCPUs (Intel Xeon).", "rev-vdW-DF2 points that relax a cluster, with the search for lower states, in the DFT code (100 atoms): 74 s on 16 vCPUs (AMD EPYC).", "HSE06+D3(BJ) single point of a cluster on its slab, with the search for lower states, in the DFT code, 2 runs (100 atoms): 1,043 to 1,137 s each on 32 vCPUs (AMD EPYC 9755).", "r²SCAN+rVV10 single points of a cluster lifted off its slab, with the search for lower states, in the DFT code, 2 runs (4 atoms): 45 to 113 s each on 8 vCPUs (AMD EPYC 9755).", "PBEsol points that relax a cluster, with the search for lower states (first steps chosen on PET-MAD-S v1.6.0, corrected to them), in the DFT code (100 atoms): 121 s on 16 vCPUs (Intel Xeon).", "rev-vdW-DF2 points that relax a cluster, with the search for lower states (first steps chosen on PET-MAD-S v1.6.0, corrected to them), in the DFT code (100 atoms): 271 s on 16 vCPUs (Intel Xeon)."]}